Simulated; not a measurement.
{"series": "Thermal ALD on β-Mo₂N(001) from MoCl5", "what_changes": "the co-reactant", "about": "These values are gathered from the members' own records, and the series may have further members that aren't given here. A pair of members is compared in the methods that have both. The methods disagree on it if two put it in opposite orders, each by more than any stated margin, and it's otherwise too close to tell if one is within that margin. Signs are counted likewise. A percentage is null where the mean size is within the margin. Agreement between methods doesn't show that they're right.", "quantities": [{"quantity": "the width of the film's window of self-limited growth up to 400 °C, in K (25 for each temperature in it)", "methods_and_checks": ["Our own mean-field simulations of thermal ALD on one face of the film, every 25 °C from 50 to 650 °C, with rate constants from plane-wave DFT: rev-vdW-DF2's structures and vibrations, and each functional's single points. Doses are 10 Pa of the precursor for 2 s and 100 Pa of each co-reactant for 10 s. optB88-vdW is close kin to rev-vdW-DF2, and RPBE has no dispersion, which can give a molecule a false barrier to landing. The model has only the film's own surface and buries free carbon only where a quantity says so, so it can miss the decomposition that ends a real window. It assumes that by-products never return, so that an uphill cycle can run, that a dose of Si or B limits itself, and that just one layer of a compound film can react in a cycle, and mixes freely. It also assumes that H and a co-reactant's own species don't crowd the precursor's, though in DFT's layers they do. Many windows rest on that, so a note gives rev-vdW-DF2's value with shared crowding where it differs. Each cycle has its own list of steps, whose choice can change a carbon-bearing precursor's growth hundreds of times, and decide whether there is any. A full layer can jam, since a step's products need their whole size in it, which can give a false lack of growth. Growth can be very sensitive to those sizes: making one residue 7% smaller cut one cycle's a hundredfold, and giving fragments that differ only in H their own sizes, in place of one, moved some onsets by over 200 K, in several functionals alike. Growth counts as the film's where it's near its composition, the precursor doesn't go on depositing with its residues, and no one foreign solid stays favoured, with over one atom a nm² of its foreign elements on the face, through all the doses (in unlimited growth, the precursor's) of the last cycle, or of most of the last ones where they swing. One usually is after some dose, so a real film may be impure. Growth doesn't count as self-limited where a longer dose of the precursor, or of a co-reactant with Al or Zn, was found to raise the deposit steeply, to several layers. All four functionals put every checked deposition from a halide, a carbonyl or RuO4 too far uphill, by about half of its enthalpy's mean size, so a lack of growth, or etching, may be false even where they agree. This model missed our pass mark against published processes (70% of each outcome right, and temperatures within 50 K, better than guessing their median and 75% in order). So did an earlier version, whose cases guided its changes. It ran at its own doses, on flat faces, and is fitted to no case, but wasn't built blind to any. Growth counted, self-limited or not, at any temperature that the paper tried, unless one foreign solid stayed favoured. The figures are rev-vdW-DF2's. Its new cases are too few for a pass. Of 6 processes that grew the metal, it grew it in 3, but all of those are just old cases with one more dose. In 6 that grew an oxide or a nitride, it grew no metal, but nothing else either. For 7 precursors, its temperatures of decomposition were a mean 219 K from the published ones (42% of the absolute temperature; +162 K with its sign), or 120 K (23%; +40 K) if their carbon can become graphite, against 85 K for guessing their median. Many of the published ones are only upper bounds, and one is disputed. On the old cases, which are no test of the changes, it grew the metal in 19 of the 24 that did (RPBE in 4, and rev-vdW-DF2 in 2 if every adsorbate crowds every other), and wrongly in 3 of the 11 that didn't. It was off by 78 K (16%; +58 K) in 18 lowest reported temperatures of growth, against 47 K for guessing, and by 267 K (50%; +255 K) in 8 of decomposition, or 126 K (24%; +37 K) with graphite, against 86 K. Temperatures outside 50 to 650 °C count as those ends, and without graphite 9 of the 15 precursors didn't decompose below 650 °C. Most of the processes that grew the metal burn the ligands of Ru, Rh or Ir, and none confirms the model's growth from a chloride, or of a silicide or an aluminide. The model also missed our pass mark on published processes for Co, Cu, Ni, Pt, W and four nitrides, with no silicide or aluminide among them. They were listed beforehand, but the model was then changed after runs on closely related cycles, and a few weren't calculated. In rev-vdW-DF2 it grew the metal in 13 of 15 that did (7 if every adsorbate crowds every other, and 4 in RPBE), though two of those were only a Cu precursor's own decomposition. The count stayed at 13 until more of nitrogen's steps were added, which made it 14, but that came after these results had been seen, so the gain is no test. It grew the metal in just 2 of 12 more that had been set aside as poorer tests. It grew a conducting nitride in 2 of 10 that did, and only from 450 °C. Of 28 that gave an oxide, another nitride or nothing, it wrongly grew the conductor in 11 (4 with that crowding), and nothing in 14. With O₂ or O₃ as the only co-reactant, all 12 processes of Co, Cu, Ni and W really gave oxides, but it gave the metal in 7. It was off by a mean 122 K (23% of the absolute temperature; +89 K with its sign) in 11 lowest reported temperatures of growth, most of all on the nitrides, against 79 K for guessing their median. In 11 temperatures of decomposition, many only bounds and none on Cu or Ni, it was off by 264 K (51%; +264 K), or 135 K (26%; +84 K) with graphite, against 66 K. Those figures count as 650 °C the 2 that didn't grow below that, and the 7 that didn't decompose (1 with graphite)."], "members": [{"member": "(CH3)2NNH2", "note": "On a nitride the model has only some of the states through which a real cycle may run, and the metal has to lose its halogens and organic ligands before it joins the film. That can decide the outcome, so a lack of growth may be false.", "rev-vdW-DF2": 0.0, "r²SCAN+rVV10": 0.0, "optB88-vdW": 0.0, "RPBE": 0.0}, {"member": "(CH3)3CNH2", "note": "On a nitride the model has only some of the states through which a real cycle may run, and the metal has to lose its halogens and organic ligands before it joins the film. That can decide the outcome, so a lack of growth may be false.", "rev-vdW-DF2": 0.0, "r²SCAN+rVV10": 0.0, "optB88-vdW": 0.0, "RPBE": 0.0}, {"member": "H2 and then NH3", "note": "On a nitride the model has only some of the states through which a real cycle may run, and the metal has to lose its halogens and organic ligands before it joins the film. That can decide the outcome, so a lack of growth may be false. In rev-vdW-DF2 a deposit of another composition grows at 550 and 600 to 650 °C, which doesn't count as the film. At 550 °C the solids gain 1.0 N for each Mo. Near or below the simulated amounts of N*, DFT's layers rebuild the face or react, so their saturation is unsure, and a real face may go on reacting.", "rev-vdW-DF2": 0.0, "r²SCAN+rVV10": 0.0, "optB88-vdW": 0.0, "RPBE": 0.0}, {"member": "N2H4", "note": "On a nitride the model has only some of the states through which a real cycle may run, and the metal has to lose its halogens and organic ligands before it joins the film. That can decide the outcome, so a lack of growth may be false. Near or below the simulated amounts of N*, DFT's layers rebuild the face or react, so their saturation is unsure, and a real face may go on reacting.", "rev-vdW-DF2": 0.0, "r²SCAN+rVV10": 0.0, "optB88-vdW": 0.0, "RPBE": 0.0}, {"member": "NH3", "note": "On a nitride the model has only some of the states through which a real cycle may run, and the metal has to lose its halogens and organic ligands before it joins the film. That can decide the outcome, so a lack of growth may be false. Near or below the simulated amounts of N*, DFT's layers rebuild the face or react, so their saturation is unsure, and a real face may go on reacting.", "rev-vdW-DF2": 0.0, "r²SCAN+rVV10": 0.0, "optB88-vdW": 0.0, "RPBE": 0.0}, {"member": "NH3 and then H2", "note": "On a nitride the model has only some of the states through which a real cycle may run, and the metal has to lose its halogens and organic ligands before it joins the film. That can decide the outcome, so a lack of growth may be false. In rev-vdW-DF2 a deposit of another composition grows at 525 to 550 and 600 to 625 °C, which doesn't count as the film. At 525 °C the solids gain 1.0 N for each Mo. Near or below the simulated amounts of N*, DFT's layers rebuild the face or react, so their saturation is unsure, and a real face may go on reacting.", "rev-vdW-DF2": 0.0, "r²SCAN+rVV10": 0.0, "optB88-vdW": 0.0, "RPBE": 0.0}], "agreement": {"margin": 25.0, "all methods but RPBE": {"on_each_member's_sign": {"agree": 0, "disagree": 0, "too_close_to_tell": 6}, "on_each_pair's_order": {"agree": 0, "disagree": 0, "too_close_to_tell": 15}}, "all methods": {"on_each_member's_sign": {"agree": 0, "disagree": 0, "too_close_to_tell": 6}, "on_each_pair's_order": {"agree": 0, "disagree": 0, "too_close_to_tell": 15}}, "r²SCAN+rVV10 against rev-vdW-DF2": {"on_each_member's_sign": {"agree": 0, "disagree": 0, "too_close_to_tell": 6}, "on_each_pair's_order": {"agree": 0, "disagree": 0, "too_close_to_tell": 15}, "mean_difference": 0.0, "mean_absolute_difference_as_percent_of_the_mean_size": null, "mean_absolute_difference_in_changes_between_members_as_percent_of_their_mean_size": null}, "optB88-vdW against rev-vdW-DF2": {"on_each_member's_sign": {"agree": 0, "disagree": 0, "too_close_to_tell": 6}, "on_each_pair's_order": {"agree": 0, "disagree": 0, "too_close_to_tell": 15}, "mean_difference": 0.0, "mean_absolute_difference_as_percent_of_the_mean_size": null, "mean_absolute_difference_in_changes_between_members_as_percent_of_their_mean_size": null}, "RPBE against rev-vdW-DF2": {"on_each_member's_sign": {"agree": 0, "disagree": 0, "too_close_to_tell": 6}, "on_each_pair's_order": {"agree": 0, "disagree": 0, "too_close_to_tell": 15}, "mean_difference": 0.0, "mean_absolute_difference_as_percent_of_the_mean_size": null, "mean_absolute_difference_in_changes_between_members_as_percent_of_their_mean_size": null}}}]}